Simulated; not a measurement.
{"series": "Ordered monolayers: R = biphenyl-4-yl; bare Co(0001); 3.17 molecules per nm²", "what_changes": "the head", "about": "These values are gathered from the members' own records, and the series may have further members that aren't given here. A pair of members is compared in the methods that have both. The methods disagree on it if two put it in opposite orders, each by more than any stated margin, and it's otherwise too close to tell if one is within that margin. Signs are counted likewise. A percentage is null where the mean size is within the margin. Agreement between methods doesn't show that they're right.", "quantities": [{"quantity": "the energy of the equation, per molecule, in eV", "methods_and_checks": ["Plane-wave PAW DFT in VASP 6.6.1, at 0 K with no vibrations. rev-vdW-DF2 relaxed the structures, and r²SCAN+rVV10, optB88-vdW and BEEF-vdW are single points on those. These calculations missed our marks against measured monolayers, as their changes of work function are off by 69 to 87%, mostly too negative, and their energies are unchecked. A second, harder search of 55 random layers found a packing over 0.1 eV lower for 3 of them, by up to 0.3 eV (16%). It moved their changes of work function, which depend strongly on the packing, by about 0.14 eV (12%) on average, and by up to 1.6 eV."], "members": [{"member": "R–COOH → RCOO* + ½ H₂", "rev-vdW-DF2": -1.56, "r²SCAN+rVV10": -1.62, "optB88-vdW": -1.91, "BEEF-vdW": -1.15}, {"member": "R–PO(OH)₂ → RPO₃H* + ½ H₂", "rev-vdW-DF2": -2.36, "r²SCAN+rVV10": -2.54, "optB88-vdW": -2.72, "BEEF-vdW": -1.7}, {"member": "R–SH → RS* + ½ H₂", "rev-vdW-DF2": -2.43, "r²SCAN+rVV10": -2.46, "optB88-vdW": -2.59, "BEEF-vdW": -1.65}], "agreement": {"margin": 0.1, "all methods": {"on_each_member's_sign": {"agree": 3, "disagree": 0}, "on_each_pair's_order": {"agree": 2, "disagree": 0, "too_close_to_tell": 1}}, "r²SCAN+rVV10 against rev-vdW-DF2": {"on_each_member's_sign": {"agree": 3, "disagree": 0}, "on_each_pair's_order": {"agree": 2, "disagree": 0, "too_close_to_tell": 1}, "mean_difference": -0.09, "mean_absolute_difference_as_percent_of_the_mean_size": 4.3, "mean_absolute_difference_in_changes_between_members_as_percent_of_their_mean_size": 17.2}, "optB88-vdW against rev-vdW-DF2": {"on_each_member's_sign": {"agree": 3, "disagree": 0}, "on_each_pair's_order": {"agree": 2, "disagree": 0, "too_close_to_tell": 1}, "mean_difference": -0.29, "mean_absolute_difference_as_percent_of_the_mean_size": 13.7, "mean_absolute_difference_in_changes_between_members_as_percent_of_their_mean_size": 23.0}, "BEEF-vdW against rev-vdW-DF2": {"on_each_member's_sign": {"agree": 3, "disagree": 0}, "on_each_pair's_order": {"agree": 2, "disagree": 0, "too_close_to_tell": 1}, "mean_difference": 0.617, "mean_absolute_difference_as_percent_of_the_mean_size": 29.1, "mean_absolute_difference_in_changes_between_members_as_percent_of_their_mean_size": 42.5}}}, {"quantity": "the change of work function, in eV", "methods_and_checks": ["Plane-wave PAW DFT in VASP 6.6.1, at 0 K with no vibrations. rev-vdW-DF2 relaxed the structures, and r²SCAN+rVV10, optB88-vdW and BEEF-vdW are single points on those. These calculations missed our marks against measured monolayers, as their changes of work function are off by 69 to 87%, mostly too negative, and their energies are unchecked. A second, harder search of 55 random layers found a packing over 0.1 eV lower for 3 of them, by up to 0.3 eV (16%). It moved their changes of work function, which depend strongly on the packing, by about 0.14 eV (12%) on average, and by up to 1.6 eV."], "members": [{"member": "R–COOH → RCOO* + ½ H₂", "rev-vdW-DF2": -1.32, "r²SCAN+rVV10": -1.41, "optB88-vdW": -1.27, "BEEF-vdW": -1.17}, {"member": "R–PO(OH)₂ → RPO₃H* + ½ H₂", "rev-vdW-DF2": -1.58, "r²SCAN+rVV10": -1.68, "optB88-vdW": -1.54, "BEEF-vdW": -1.43}, {"member": "R–SH → RS* + ½ H₂", "rev-vdW-DF2": -1.38, "r²SCAN+rVV10": -1.44, "optB88-vdW": -1.34, "BEEF-vdW": -1.21}], "agreement": {"margin": 0.3, "all methods": {"on_each_member's_sign": {"agree": 3, "disagree": 0}, "on_each_pair's_order": {"agree": 0, "disagree": 0, "too_close_to_tell": 3}}, "r²SCAN+rVV10 against rev-vdW-DF2": {"on_each_member's_sign": {"agree": 3, "disagree": 0}, "on_each_pair's_order": {"agree": 0, "disagree": 0, "too_close_to_tell": 3}, "mean_difference": -0.0833, "mean_absolute_difference_as_percent_of_the_mean_size": 5.8, "mean_absolute_difference_in_changes_between_members_as_percent_of_their_mean_size": null}, "optB88-vdW against rev-vdW-DF2": {"on_each_member's_sign": {"agree": 3, "disagree": 0}, "on_each_pair's_order": {"agree": 0, "disagree": 0, "too_close_to_tell": 3}, "mean_difference": 0.0433, "mean_absolute_difference_as_percent_of_the_mean_size": 3.0, "mean_absolute_difference_in_changes_between_members_as_percent_of_their_mean_size": null}, "BEEF-vdW against rev-vdW-DF2": {"on_each_member's_sign": {"agree": 3, "disagree": 0}, "on_each_pair's_order": {"agree": 0, "disagree": 0, "too_close_to_tell": 3}, "mean_difference": 0.157, "mean_absolute_difference_as_percent_of_the_mean_size": 11.0, "mean_absolute_difference_in_changes_between_members_as_percent_of_their_mean_size": null}}}]}